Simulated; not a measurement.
{"series": "Ordered monolayers: R–COOH → RCOO* + H*; bare hexagonal La₂O₃(0001); 2.99 molecules per nm²", "what_changes": "the tail", "about": "These values are gathered from the members' own records, and the series may have further members that aren't given here. A pair of members is compared in the methods that have both. The methods disagree on it if two put it in opposite orders, each by more than any stated margin, and it's otherwise too close to tell if one is within that margin. Signs are counted likewise. A percentage is null where the mean size is within the margin. Agreement between methods doesn't show that they're right.", "quantities": [{"quantity": "the energy of the equation, per molecule, in eV", "methods_and_checks": ["Plane-wave PAW DFT in VASP 6.6.1, at 0 K with no vibrations. rev-vdW-DF2 relaxed the structures, and r²SCAN+rVV10, optB88-vdW and BEEF-vdW are single points on those. These calculations missed our marks against measured monolayers, as their changes of work function are off by 69 to 87%, mostly too negative, and their energies are unchecked. A second, harder search of 55 random layers found a packing over 0.1 eV lower for 3 of them, by up to 0.3 eV (16%). It moved their changes of work function, which depend strongly on the packing, by about 0.14 eV (12%) on average, and by up to 1.6 eV."], "members": [{"member": "R = butyl", "note": "One of the face's O has moved by 1.1 Å under the layer, and the values include that change of the face.", "rev-vdW-DF2": -2.06, "r²SCAN+rVV10": -2.31, "optB88-vdW": -2.32, "BEEF-vdW": -1.8}, {"member": "R = phenyl", "note": "One of the face's O has moved by 1.1 Å under the layer, and the values include that change of the face.", "rev-vdW-DF2": -2.18, "r²SCAN+rVV10": -2.46, "optB88-vdW": -2.43, "BEEF-vdW": -1.9}, {"member": "R = octyl", "note": "One of the face's O has moved by 1.1 Å under the layer, and the values include that change of the face.", "rev-vdW-DF2": -2.38, "r²SCAN+rVV10": -2.61, "optB88-vdW": -2.76, "BEEF-vdW": -2.08}, {"member": "R = 1H,1H,2H,2H-perfluorodecyl", "note": "One of the face's O has moved by 1.1 Å under the layer, and the values include that change of the face.", "rev-vdW-DF2": -2.44, "r²SCAN+rVV10": -2.83, "optB88-vdW": -3.04, "BEEF-vdW": -2.43}, {"member": "R = dodecyl", "note": "One of the face's O has moved by 1.1 Å under the layer, and the values include that change of the face.", "rev-vdW-DF2": -2.73, "r²SCAN+rVV10": -2.97, "optB88-vdW": -3.25, "BEEF-vdW": -2.31}, {"member": "R = octadecyl", "note": "One of the face's O has moved by 1.1 Å under the layer, and the values include that change of the face.", "rev-vdW-DF2": -3.25, "r²SCAN+rVV10": -3.52, "optB88-vdW": -3.99, "BEEF-vdW": -2.71}], "agreement": {"margin": 0.1, "all methods": {"on_each_member's_sign": {"agree": 6, "disagree": 0}, "on_each_pair's_order": {"agree": 12, "disagree": 1, "too_close_to_tell": 2}}, "r²SCAN+rVV10 against rev-vdW-DF2": {"on_each_member's_sign": {"agree": 6, "disagree": 0}, "on_each_pair's_order": {"agree": 14, "disagree": 0, "too_close_to_tell": 1}, "mean_difference": -0.277, "mean_absolute_difference_as_percent_of_the_mean_size": 11.0, "mean_absolute_difference_in_changes_between_members_as_percent_of_their_mean_size": 12.3}, "optB88-vdW against rev-vdW-DF2": {"on_each_member's_sign": {"agree": 6, "disagree": 0}, "on_each_pair's_order": {"agree": 14, "disagree": 0, "too_close_to_tell": 1}, "mean_difference": -0.458, "mean_absolute_difference_as_percent_of_the_mean_size": 18.3, "mean_absolute_difference_in_changes_between_members_as_percent_of_their_mean_size": 47.1}, "BEEF-vdW against rev-vdW-DF2": {"on_each_member's_sign": {"agree": 6, "disagree": 0}, "on_each_pair's_order": {"agree": 12, "disagree": 1, "too_close_to_tell": 2}, "mean_difference": 0.302, "mean_absolute_difference_as_percent_of_the_mean_size": 12.0, "mean_absolute_difference_in_changes_between_members_as_percent_of_their_mean_size": 41.1}}}, {"quantity": "the change of work function, in eV", "methods_and_checks": ["Plane-wave PAW DFT in VASP 6.6.1, at 0 K with no vibrations. rev-vdW-DF2 relaxed the structures, and r²SCAN+rVV10, optB88-vdW and BEEF-vdW are single points on those. These calculations missed our marks against measured monolayers, as their changes of work function are off by 69 to 87%, mostly too negative, and their energies are unchecked. A second, harder search of 55 random layers found a packing over 0.1 eV lower for 3 of them, by up to 0.3 eV (16%). It moved their changes of work function, which depend strongly on the packing, by about 0.14 eV (12%) on average, and by up to 1.6 eV."], "members": [{"member": "R = butyl", "note": "One of the face's O has moved by 1.1 Å under the layer, and the values include that change of the face.", "rev-vdW-DF2": -0.91, "r²SCAN+rVV10": -0.87, "optB88-vdW": -0.91, "BEEF-vdW": -0.82}, {"member": "R = phenyl", "note": "One of the face's O has moved by 1.1 Å under the layer, and the values include that change of the face.", "rev-vdW-DF2": -0.98, "r²SCAN+rVV10": -0.95, "optB88-vdW": -0.98, "BEEF-vdW": -0.89}, {"member": "R = octyl", "note": "One of the face's O has moved by 1.1 Å under the layer, and the values include that change of the face.", "rev-vdW-DF2": -0.83, "r²SCAN+rVV10": -0.8, "optB88-vdW": -0.83, "BEEF-vdW": -0.75}, {"member": "R = 1H,1H,2H,2H-perfluorodecyl", "note": "One of the face's O has moved by 1.1 Å under the layer, and the values include that change of the face.", "rev-vdW-DF2": -0.04, "r²SCAN+rVV10": 0.01, "optB88-vdW": -0.03, "BEEF-vdW": 0.06}, {"member": "R = dodecyl", "note": "One of the face's O has moved by 1.1 Å under the layer, and the values include that change of the face.", "rev-vdW-DF2": -0.92, "r²SCAN+rVV10": -0.89, "optB88-vdW": -0.92, "BEEF-vdW": -0.83}, {"member": "R = octadecyl", "note": "One of the face's O has moved by 1.1 Å under the layer, and the values include that change of the face.", "rev-vdW-DF2": -0.88, "r²SCAN+rVV10": -0.84, "optB88-vdW": -0.87, "BEEF-vdW": -0.79}], "agreement": {"margin": 0.3, "all methods": {"on_each_member's_sign": {"agree": 5, "disagree": 0, "too_close_to_tell": 1}, "on_each_pair's_order": {"agree": 5, "disagree": 0, "too_close_to_tell": 10}}, "r²SCAN+rVV10 against rev-vdW-DF2": {"on_each_member's_sign": {"agree": 5, "disagree": 0, "too_close_to_tell": 1}, "on_each_pair's_order": {"agree": 5, "disagree": 0, "too_close_to_tell": 10}, "mean_difference": 0.0367, "mean_absolute_difference_as_percent_of_the_mean_size": 4.8, "mean_absolute_difference_in_changes_between_members_as_percent_of_their_mean_size": 2.8}, "optB88-vdW against rev-vdW-DF2": {"on_each_member's_sign": {"agree": 5, "disagree": 0, "too_close_to_tell": 1}, "on_each_pair's_order": {"agree": 5, "disagree": 0, "too_close_to_tell": 10}, "mean_difference": 0.00333, "mean_absolute_difference_as_percent_of_the_mean_size": 0.4, "mean_absolute_difference_in_changes_between_members_as_percent_of_their_mean_size": 1.6}, "BEEF-vdW against rev-vdW-DF2": {"on_each_member's_sign": {"agree": 5, "disagree": 0, "too_close_to_tell": 1}, "on_each_pair's_order": {"agree": 5, "disagree": 0, "too_close_to_tell": 10}, "mean_difference": 0.09, "mean_absolute_difference_as_percent_of_the_mean_size": 11.8, "mean_absolute_difference_in_changes_between_members_as_percent_of_their_mean_size": 2.0}}}]}